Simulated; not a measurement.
{"reaction": "MoHCl5 → MoCl5 + H", "what": "Loss of H from pentachlorohydridomolybdenum as a radical, in the gas", "about": "Each species is calculated as one uncharged molecule in vacuum, in its lowest form found, whatever its form in a real solid, liquid or vapour. Molecules are chosen to fill series, and some have never been made.", "series": ["Loss of X from MoCl5X as a radical, in the gas", "Loss of H from MoHZ5 as a radical, in the gas"], "method": {"program": "The DFT code, in Gaussian basis sets, with all electrons and scalar relativity (X2C).", "structures": "Shapes, conformers and spins were searched with the learned potential OrbMol-v2. The lowest few of each spin were then relaxed in PBE0-D3(BJ), which also gave the harmonic vibrations. That used x2c-TZVPPall on C and H, and the energies' basis on other atoms."}, "no_result": "No intact minimum of MoHCl5 was found: in PBE0-D3(BJ) it rearranged as it relaxed, with 1 Cl–H bond formed and 1 Mo–H bond broken.", "run_times": ["search over shapes, conformers and spins, with the learned potential OrbMol-v2, 2 runs (6 to 7 atoms): 22 to 24 s each on 4 vCPUs (AMD EPYC).", "PBE0-D3(BJ) relaxations and vibrations, in the DFT code, 3 runs (1 to 7 atoms): 4 to 1,957 s each on 4 vCPUs (AMD EPYC, Intel Xeon).", "single points in four functionals, with PBE0's charges and bond orders, in the DFT code, 2 runs (1 to 6 atoms): 7 to 144 s each on 4 vCPUs (AMD EPYC, Intel Xeon)."]}